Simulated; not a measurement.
{"formula": "Ba3Al10GeO20", "space_group": "C2/m", "property": "elastic stiffness", "method": {"name": "r²SCAN, from the stresses under strains of about 1% with the atoms relaxed, at 0 K", "program": "dft", "known_error": "In our tests of r²SCAN on semiconductors and insulators without moments, the bulk modulus was typically 6% from the measured one (167 crystals), and the shear modulus 4%, mostly too high (57)."}, "notes": ["The constants are the independent ones, in Voigt's notation, with x along a and y in the plane of a and b.", "The first three moduli are a polycrystal's, as Hill's means of Reuss's and Voigt's bounds, and they give the sound speeds and the Debye temperature. The hydrostatic bulk modulus is a single crystal's, in the limit of zero pressure. The minimum conductivity is Cahill's estimate of what vibrations alone would carry in the same solid fully disordered, at high temperature, and isn't the crystal's.", "An elastically stable crystal can still have unstable vibrations.", "The remaining notes are on the crystal's structure and ground state.", "The gap in r²SCAN is typically 20 to 30% too narrow, by our tests."], "structure": {"cell": {"a": 15.6, "b": 11.344, "c": 4.956, "beta": 107.66}, "sites": [["Ba", "2a", 0, 0, 0], ["Ba", "4i", 0.2785, 0, 0.2527], ["Al", "4h", 0, 0.366, 0.5], ["Al", "8j", 0.1359, 0.2888, 0.1656], ["Al", "8j", 0.1466, 0.14, 0.6609], ["Ge", "2b", 0, 0.5, 0], ["O", "4i", 0.1056, 0, 0.5364], ["O", "4i", 0.4376, 0, 0.6157], ["O", "8j", 0.0693, 0.3809, 0.8922], ["O", "8j", 0.0855, 0.2569, 0.4387], ["O", "8j", 0.138, 0.1526, 0.0039], ["O", "8j", 0.2392, 0.3572, 0.3091]], "relaxed_in": "r²SCAN", "starting_structure": "a guess, made by putting other elements into another crystal's structure, and relaxing or resizing it with learned potentials"}, "values": {"bulk_modulus_GPa": 136, "shear_modulus_GPa": 73.3, "young_modulus_GPa": 186, "poisson_ratio": 0.27, "elastically_stable": true, "elastic_constants_GPa": {"C11": 211, "C12": 86.6, "C13": 84.5, "C22": 232, "C23": 103, "C33": 236, "C44": 94.5, "C55": 84.0, "C66": 60.4, "C15": 4.4, "C25": 13.0, "C35": -12.4, "C46": 4.5}, "density_g_per_cm3": 4.27, "hydrostatic_bulk_modulus_GPa": 136, "bulk_modulus_bounds_GPa": [136, 137], "shear_modulus_bounds_GPa": [71.7, 74.8], "universal_anisotropy_index": 0.22, "bulk_over_shear_modulus": 1.86, "young_moduli_along_x_y_z_GPa": [168, 170, 175], "linear_compressibilities_along_x_y_z_per_TPa": [2.94, 2.24, 2.19], "longitudinal_sound_speed_km_per_s": 7.4, "transverse_sound_speed_km_per_s": 4.14, "mean_sound_speed_km_per_s": 4.61, "debye_temperature_K": 595, "minimum_lattice_thermal_conductivity_W_per_m_K": 1.6}, "ground_state": {"method": "r²SCAN", "program": "dft", "energy_above_hull_meV_per_atom": 0, "magnetic_order": "none"}, "run_times": {"this_property": ["r²SCAN relaxation in a fixed cell for the elastic constants, 9 runs (34 atoms, 45 k-points): from 20 s (2 steps) to 44 s (5 steps) on 16 vCPUs (Intel Xeon), summing to 5.4 min."]}}